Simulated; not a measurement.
{"formula": "Cs3BiSb2O6", "space_group": "P-3m1", "property": "band gap", "method": {"name": "HSE06, without phonons or spin–orbit coupling, but for the values that name the coupling", "program": "dft", "known_error": "In our tests on 56 compounds of Tl, Pb or Bi, HSE06 without spin–orbit coupling missed the measured gap by 0.5 eV on average, and was usually too wide."}, "notes": ["The change that spin–orbit coupling makes to the gap is from HSE06 made self-consistent with it.", "In our tests on 16 gaps under 4 eV, HSE06 with the coupling was 0.2 eV narrower than measured on average, and it can be 1 eV narrower in an ionic crystal."], "values": {"band_gap_eV": 2.3, "gap_type": "direct", "valence_top_at": "A", "conduction_bottom_at": "A", "least_direct_gap_eV": 2.3, "band_gap_with_spin_orbit_eV": 1.63, "least_direct_gap_with_spin_orbit_eV": 1.63}, "structure": {"cell": {"a": 6.339, "c": 7.925}, "sites": [["Cs", "1a", 0, 0, 0], ["Cs", "2d", "1/3", "2/3", 0.3316], ["Bi", "1b", 0, 0, 0.5], ["Sb", "2d", "1/3", "2/3", 0.7874], ["O", "6i", 0.1752, 0.8248, 0.6763]], "relaxed_in": "r²SCAN", "starting_structure": "a guess, made by putting other elements into another crystal's structure, and relaxing or resizing it with learned potentials"}, "ground_state": {"method": "r²SCAN", "program": "dft", "energy_above_hull_meV_per_atom": 11, "band_gap_eV": 1.8, "band_gap_with_spin_orbit_eV": 1.17, "magnetic_order": "none"}, "run_times": {"this_property": ["HSE06 single point with band energies (12 atoms, 36 k-points, bands at 1 k-point): 18 s on 16 vCPUs (Intel Xeon).", "HSE06 single point (12 atoms, 18 k-points): 9 s on 16 vCPUs (Intel Xeon).", "HSE06+SOC single point (12 atoms, 18 k-points): 45 s on 16 vCPUs (Intel Xeon).", "Together these used 19 vCPU-minutes."]}}